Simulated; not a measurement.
{"material": "P6₃/mmc Er(10-10) on I4₁/amd TiO₂(112)", "family": "metals on semiconductors and insulators", "design": {"substrate": "TiO2 I4_1/amd", "film": "Er", "fit": 1}, "method": "One abrupt interface between two stoichiometric slabs in vacuum, at 0 K, with the film strained to the substrate. Indices are on the axes of each space group's standard setting. Each crystal was relaxed beforehand in r²SCAN+rVV10 in VASP. The learned potential PET-MAD ranked its faces and endings, and with D3 chose the arrangement, and but for magnetic metals and some other magnets set the film's thinning and inner displacements and each slab's far face, which DFT holds as they are. r²SCAN+rVV10 in our DFT code (PAW, 480 eV, dipole correction) relaxed up to 6 Å on each side of the interface, and the same atoms of each slab alone, for up to three pairs of endings. The values are those of the pair with the highest work of separation less the cost of its two cuts, which is the potential's less what the bare slabs gain in DFT. Band edges are those of the unstrained bulk crystals in HSE06, plus any spin–orbit shift from r²SCAN in VASP, lined up by the atoms' potentials in each slab's middle, and followed to the interface along any field there.", "check_against_measurements": {"summary": "The barriers were compared with published measurements on 249 pairs, whatever face was measured and with a pair's two barriers related by its measured gap, and were 0.45 eV off for electrons and 0.53 for holes (root mean square), with the largest misses on wide gaps. Their differences between two substrates under one metal beat predicting none, though for electrons only narrowly without the gaps of over 5 eV, but those between two metals on one substrate didn't: they were 0.44 eV off against 0.38, though 70% of those measured at 0.2 eV or more had the right sign. The works were compared with those of 62 pairs, mostly from liquid drops on ceramics or glass and then raised by 28% (the median by which the solid metals' calculated surface energies exceed their liquids' measured surface tensions), and were 0.76 J/m² too high on average, most of all on nitrides, SiC and diamond, and their differences were worse than predicting none (1.04 against 0.54 J/m²). The dipole is unchecked. Where two metals' barriers were calculated to differ by 0.65 eV or more, the measured difference was typically a third of that, so a ranking of metals is the calculation's, and may not hold in real contacts. The 25 electron barriers that were calculated at 0.6 eV or less, with 1.5 eV or more for holes, were 0.5 eV too low on average. About a fifth of the library was added after this comparison: most of its magnets, ordered alloys and semimetals, every crystal of over 24 atoms, and those with Pr, Nd or a noble gas. Eleven electron barriers with those metals, seven of them Cr's, were then 0.77 eV off, or 0.43 without Cr on BN, which was 2.2 eV too low. Three more were stopped unfinished.", "properties": {"electron barrier": {"bar": "missed, with an error in a change of substrate of 0.63 eV, against a bar of 0.40 and 1.31 for predicting no change", "least_change_taken_as_resolved": "0.65 eV"}, "hole barrier": {"bar": "missed, with an error in a change of substrate of 0.80 eV, against a bar of 0.40 and 1.71 for predicting no change", "least_change_taken_as_resolved": "0.8 eV"}}, "failed": {"a barrier's change between two metals on one substrate": "an error of 0.44 eV, against a bar of 0.40 and 0.38 for predicting no change", "work of separation": "an error in a change of 1.04 J/m², against a bar of 0.45 and 0.54 for predicting no change"}}, "known_limit": "Against measurements of liquid metals on crystals with a gap, this method's works of separation did worse than predicting no change. They are those of ideal, clean faces, and can be many times the measured ones, above all on diamond, SiC and nitrides. Where our DFT code holds a lanthanide's 4f shell in the core, it uses pslibrary's PAW files with an added f projector. That projector was set by agreement with VASP, so a repeat in VASP isn't wholly independent. Our DFT code often warns that a k-mesh, which is shifted off Γ, lacks the crystal's symmetry. For 107 bulk crystals with that warning, the HSE06 gaps were within 0.1 eV of VASP's. Its effect on the slabs is untested.", "warnings": ["The 4f electrons of Er are held in the core, as for a trivalent atom, by pslibrary's PAW files with an added f projector that was set by agreement with VASP.", "Nothing tests how far the two crystals would react in time, or whether this interface could be grown. Other faces, endings or oxygen contents can give very different values."], "caution": "Some of these results are doubtful; see the notes after them.", "substrate": {"formula": "TiO2", "space_group": "I4_1/amd", "lattice_lengths_A": [3.785, 3.785, 9.516], "face": "(112)", "cells_in_the_ending": 1, "outer_planes_before_relaxing": "O₂, Ti₂ at 1.0 Å, O₂ at 1.9 Å, O₂ at 2.3 Å", "on_the_relaxed_bare_face": "each element's outermost atom lies at a depth of 0.0 Å for O and 1.0 Å for Ti", "hse06_gap_eV": 3.59, "r2scan_rvv10_gap_without_spin_orbit_coupling_eV": 2.48, "spin_orbit_coupling_included": false, "bare_ionisation_energy_eV": 8.77, "bare_electron_affinity_eV": 5.17}, "film": {"formula": "Er", "space_group": "P6_3/mmc", "lattice_lengths_A": [3.568, 3.568, 5.516], "face": "(10-10)", "cells_in_the_ending": 1, "outer_planes_before_relaxing": "Er, Er at 1.0 Å", "note": "The lattice lengths are the unstrained crystal's, and the bare levels the strained film's.", "bare_work_function_eV": 3.55}, "fit": "3 cells of Er(10-10) on 2 of TiO₂(112), with [0001] along [11-1], in 58.5 Å² and 120 atoms; the film is strained by +0.0% and −1.0% in the plane and +0.3% along its normal", "values": {"electron_barrier_eV": 0.15, "hole_barrier_eV": 3.45, "work_of_separation_J_per_m2": 2.68, "shortest_distance_across_A": 2.15, "interface_dipole_eV": -1.77}, "standard_errors": {"electron_barrier_eV": 0.2, "hole_barrier_eV": 0.2, "interface_dipole_eV": 0.2}, "definitions": {"electron_barrier_eV": "The substrate's conduction edge less the Fermi level.", "hole_barrier_eV": "The Fermi level less the substrate's valence edge.", "work_of_separation_J_per_m2": "The energy to part the interface into two relaxed slabs, with the film still strained.", "shortest_distance_across_A": "The shortest distance between an atom of the substrate and one of the film.", "interface_dipole_eV": "How far joining raises the film's levels against the substrate's, from where a common vacuum level puts them.", "standard_errors": "Rough allowances for tied endings, a field in a slab, charge in r²SCAN's bands or a semimetal's gap on the k-mesh. They aren't statistical, and leave out the method's own error."}, "search": ["the learned potential PET-MAD, with D3's dispersion, relaxed 32 placings, and has a work of separation of 2.48 J/m² for this one", "TiO₂ ends, before relaxing and in one cell of its face, in O₂, Ti₂ at 1.0 Å, O₂ at 1.9 Å, O₂ at 2.3 Å", "Er ends, before relaxing and in one cell of its face, in Er, Er at 1.0 Å", "the potential has no spin, and was given Y in place of Er"], "other_endings": [], "bonding": "shortest distance across 2.15 Å (Er–O, the film's atom first); contacts within 1.17 times their covalent radii and 0.7 Å of both atoms' shortest: Er–O 24.0 per nm² at 2.15–2.41 Å", "structure": {"cell_A": [[0.0, 5.459, 0.0], [-10.706, 0.0, 0.0], [0.0, 0.0, 43.2]], "symbols": "O O Ti Ti O O O O Ti Ti O O O O Ti Ti O O O O Ti Ti O O O O Ti Ti O O O O Ti Ti O O O O Ti Ti O O O O Ti Ti O O O O Ti Ti O O O O Ti Ti O O O O Ti Ti O O O O Ti Ti O O O O Ti Ti O O O O Ti Ti O O O O Ti Ti O O O O Ti Ti O O Er Er Er Er Er Er Er Er Er Er Er Er Er Er Er Er Er Er Er Er Er Er Er Er", "substrate_atoms": 96, "positions_from_the_learned_potential_A": [[-1.26, 4.95, 6.64], [-0.08, 2.22, 6.63], [-1.13, 1.0, 7.62], [-0.22, 3.73, 7.62], [-10.64, 0.15, 8.61], [-1.41, 2.88, 8.62], [-4.02, 3.52, 8.88], [-2.67, 0.79, 8.88], [-3.93, 5.18, 9.9], [-2.76, 2.45, 9.9], [-2.67, 4.19, 10.87], [-4.03, 1.46, 10.87], [-1.36, 2.12, 11.25], [-10.68, 4.85, 11.25], [-1.34, 3.83, 12.22], [-0.0, 1.1, 12.22], [-0.0, 2.83, 13.19], [-1.34, 0.1, 13.19], [-4.01, 0.79, 13.58], [-2.68, 3.52, 13.58], [-4.01, 2.52, 14.55], [-2.68, 5.25, 14.55], [-2.68, 1.52, 15.52], [-4.01, 4.25, 15.52], [-1.34, 4.94, 15.91], [-0.0, 2.21, 15.91], [-1.34, 1.21, 16.88], [0.0, 3.94, 16.88], [-0.0, 0.21, 17.85], [-1.34, 2.94, 17.85], [-4.01, 3.62, 18.24], [-2.68, 0.9, 18.24], [-4.01, 5.35, 19.21], [-2.68, 2.62, 19.21], [-2.7, 4.35, 20.28], [-4.01, 1.6, 20.21], [-1.33, 2.32, 20.64], [-10.7, 4.99, 20.63], [-1.32, 4.04, 21.52], [-10.67, 1.32, 21.57], [-0.09, 2.89, 22.83], [-1.21, 0.29, 22.65], [-4.06, 0.77, 22.86], [-2.54, 3.79, 23.11], [-3.87, 2.58, 23.49], [-2.58, 0.27, 23.89], [-2.93, 1.88, 25.13], [-2.83, 4.66, 25.49], [-6.62, 4.95, 6.64], [-5.43, 2.22, 6.63], [-6.48, 1.0, 7.62], [-5.57, 3.73, 7.62], [-5.29, 0.15, 8.61], [-6.76, 2.88, 8.62], [-9.37, 3.52, 8.88], [-8.03, 0.79, 8.88], [-9.29, 5.18, 9.9], [-8.11, 2.45, 9.9], [-8.02, 4.19, 10.87], [-9.38, 1.46, 10.87], [-6.72, 2.12, 11.25], [-5.33, 4.85, 11.25], [-6.69, 3.83, 12.22], [-5.35, 1.1, 12.22], [-5.35, 2.83, 13.19], [-6.69, 0.1, 13.19], [-9.37, 0.79, 13.58], [-8.03, 3.52, 13.58], [-9.37, 2.52, 14.55], [-8.03, 5.25, 14.55], [-8.03, 1.52, 15.52], [-9.37, 4.25, 15.52], [-6.69, 4.94, 15.91], [-5.35, 2.21, 15.91], [-6.69, 1.21, 16.88], [-5.35, 3.94, 16.88], [-5.35, 0.21, 17.85], [-6.69, 2.94, 17.85], [-9.37, 3.62, 18.24], [-8.03, 0.9, 18.24], [-9.37, 5.35, 19.21], [-8.03, 2.62, 19.21], [-8.06, 4.33, 20.23], [-9.39, 1.62, 20.21], [-6.74, 2.24, 20.57], [-5.38, 4.99, 20.52], [-6.66, 4.01, 21.48], [-5.4, 1.25, 21.5], [-5.35, 2.97, 22.46], [-6.65, 0.19, 22.6], [-9.32, 0.76, 22.87], [-7.88, 3.52, 22.94], [-9.11, 2.44, 23.74], [-8.03, 5.27, 23.85], [-8.02, 1.37, 25.14], [-9.51, 4.22, 24.9], [-1.14, 0.52, 36.57], [-10.06, 3.25, 35.41], [-2.92, 0.52, 33.44], [-1.13, 3.25, 32.33], [-1.1, 0.51, 30.36], [-10.3, 3.21, 28.92], [-2.38, 0.66, 27.09], [-1.02, 3.31, 24.95], [-4.71, 0.52, 36.57], [-2.92, 3.25, 35.41], [-6.48, 0.52, 33.44], [-4.7, 3.25, 32.33], [-4.68, 0.54, 30.13], [-2.92, 3.28, 29.35], [-6.41, 0.54, 26.87], [-4.31, 3.3, 26.34], [-8.27, 0.52, 36.57], [-6.49, 3.25, 35.41], [-10.05, 0.52, 33.44], [-8.27, 3.25, 32.33], [-8.3, 0.5, 29.94], [-6.44, 3.26, 29.2], [-9.82, 0.43, 26.51], [-8.09, 3.23, 26.4]], "relaxed_positions_A": [[-1.26, 4.95, 6.64], [-0.08, 2.22, 6.63], [-1.13, 1.0, 7.62], [-0.22, 3.73, 7.62], [-10.64, 0.15, 8.61], [-1.41, 2.88, 8.62], [-4.02, 3.52, 8.88], [-2.67, 0.79, 8.88], [-3.93, 5.18, 9.9], [-2.76, 2.45, 9.9], [-2.67, 4.19, 10.87], [-4.03, 1.46, 10.87], [-1.36, 2.12, 11.25], [-10.68, 4.85, 11.25], [-1.34, 3.83, 12.22], [0.0, 1.1, 12.22], [0.0, 2.83, 13.19], [-1.34, 0.1, 13.19], [-4.01, 0.79, 13.58], [-2.68, 3.52, 13.58], [-4.01, 2.52, 14.55], [-2.68, 5.25, 14.55], [-2.68, 1.52, 15.52], [-4.01, 4.25, 15.52], [-1.34, 4.94, 15.91], [0.0, 2.21, 15.91], [-1.34, 1.21, 16.88], [0.0, 3.94, 16.88], [0.0, 0.21, 17.85], [-1.34, 2.94, 17.85], [-4.01, 3.62, 18.24], [-2.68, 0.9, 18.24], [-4.01, 5.35, 19.21], [-2.68, 2.62, 19.21], [-2.7, 4.35, 20.28], [-3.99, 1.6, 20.23], [-1.35, 2.32, 20.66], [-10.73, 5.01, 20.62], [-1.32, 4.02, 21.5], [-10.62, 1.34, 21.6], [-0.06, 2.91, 22.83], [-1.2, 0.29, 22.72], [-4.08, 0.8, 22.94], [-2.53, 3.75, 23.12], [-3.92, 2.6, 23.54], [-2.58, 0.24, 23.9], [-2.73, 1.89, 25.11], [-2.65, 4.63, 25.53], [-6.62, 4.95, 6.64], [-5.43, 2.22, 6.63], [-6.48, 1.0, 7.62], [-5.57, 3.73, 7.62], [-5.29, 0.15, 8.61], [-6.76, 2.88, 8.62], [-9.37, 3.52, 8.88], [-8.03, 0.79, 8.88], [-9.29, 5.18, 9.9], [-8.11, 2.45, 9.9], [-8.02, 4.19, 10.87], [-9.38, 1.46, 10.87], [-6.72, 2.12, 11.25], [-5.33, 4.85, 11.25], [-6.69, 3.83, 12.22], [-5.35, 1.1, 12.22], [-5.35, 2.83, 13.19], [-6.69, 0.1, 13.19], [-9.37, 0.79, 13.58], [-8.03, 3.52, 13.58], [-9.37, 2.52, 14.55], [-8.03, 5.25, 14.55], [-8.03, 1.52, 15.52], [-9.37, 4.25, 15.52], [-6.69, 4.94, 15.91], [-5.35, 2.21, 15.91], [-6.69, 1.21, 16.88], [-5.35, 3.94, 16.88], [-5.35, 0.21, 17.85], [-6.69, 2.94, 17.85], [-9.37, 3.62, 18.24], [-8.03, 0.9, 18.24], [-9.37, 5.35, 19.21], [-8.03, 2.62, 19.21], [-8.07, 4.34, 20.23], [-9.38, 1.63, 20.22], [-6.72, 2.25, 20.56], [-5.38, 5.02, 20.52], [-6.65, 4.02, 21.46], [-5.38, 1.28, 21.5], [-5.34, 3.02, 22.46], [-6.62, 0.21, 22.59], [-9.29, 0.64, 22.82], [-7.87, 3.48, 22.91], [-9.06, 2.32, 23.71], [-8.0, 5.2, 23.8], [-7.91, 1.29, 25.12], [-9.42, 4.22, 24.98], [-0.85, 0.55, 36.24], [-9.77, 3.27, 35.08], [-2.63, 0.55, 33.1], [-0.84, 3.28, 32.0], [-0.81, 0.54, 30.09], [-9.99, 3.22, 28.87], [-2.17, 0.67, 26.99], [-0.89, 3.36, 24.86], [-4.42, 0.55, 36.24], [-2.63, 3.27, 35.08], [-6.2, 0.55, 33.1], [-4.41, 3.28, 32.0], [-4.4, 0.59, 29.75], [-2.59, 3.34, 29.25], [-6.23, 0.53, 26.66], [-4.11, 3.28, 26.4], [-7.99, 0.55, 36.24], [-6.2, 3.27, 35.08], [-9.76, 0.55, 33.1], [-7.98, 3.28, 32.0], [-8.02, 0.54, 29.7], [-6.2, 3.3, 29.01], [-9.64, 0.42, 26.52], [-7.92, 3.16, 26.28]], "largest_force_eV_per_A": 0.066}, "notes_on_the_results": {"warnings": ["The Fermi level has reached r²SCAN's own conduction band, whose carriers hold it back, so the barriers are less sure. The edges are read just behind the relaxed atoms.", "The joined cell has rearranged, moving an atom of O in TiO₂ by 1.5 Å, and another search could end elsewhere.", "The crystals have begun to react or mix, and the values include that. These atoms have lost at least half of their shortest bonds to their own crystal, and are bonded to the other: 1 O of TiO₂ (from Ti to Er).", "In the joined cell, through much of the slab of Er, some distances between neighbours have changed by about 0.3 Å beyond any strain, so it may no longer have the structure that is named."]}, "run_times": ["structure search with the learned potential PET-MAD and D3 (120 atoms): 267 s on 16 vCPUs (AMD EPYC).", "r²SCAN+rVV10 potentials and edges of a bulk crystal in our DFT code (6 atoms): 7 s on 16 vCPUs (Intel Xeon).", "HSE06 band edges of a bulk crystal in our DFT code (6 atoms): 8 s on 16 vCPUs (AMD EPYC).", "r²SCAN+rVV10 relaxation of a slab in our DFT code, 3 runs (24 to 120 atoms): 72 to 1,295 s each on 16 vCPUs (Intel Xeon).", "r²SCAN+rVV10 single point of a slab in our DFT code, 3 runs (24 to 120 atoms): 80 to 360 s each on 16 vCPUs (Intel Xeon)."]}